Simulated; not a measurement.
{"material": "Pnma Ir₃Si₄(100) on F-43m ZnSe(100)", "family": "metals on semiconductors and insulators", "design": {"substrate": "ZnSe", "film": "Ir3Si4", "fit": 1}, "method": "One abrupt interface between two stoichiometric slabs in vacuum, at 0 K, with the film strained to the substrate. Indices are on the axes of each space group's standard setting. Each crystal was relaxed beforehand in r²SCAN+rVV10 in VASP. The learned potential PET-MAD ranked its faces and endings, and with D3 chose the arrangement, and but for magnetic metals and some other magnets set the film's thinning and inner displacements and each slab's far face, which DFT holds as they are. r²SCAN+rVV10 in our DFT code (PAW, 480 eV, dipole correction) relaxed up to 6 Å on each side of the interface, and the same atoms of each slab alone, for up to three pairs of endings. The values are those of the pair with the highest work of separation less the cost of its two cuts, which is the potential's less what the bare slabs gain in DFT. Band edges are those of the unstrained bulk crystals in HSE06, plus any spin–orbit shift from r²SCAN in VASP, lined up by the atoms' potentials in each slab's middle, and followed to the interface along any field there.", "check_against_measurements": {"summary": "The barriers were compared with published measurements on 249 pairs, whatever face was measured and with a pair's two barriers related by its measured gap, and were 0.45 eV off for electrons and 0.53 for holes (root mean square), with the largest misses on wide gaps. Their differences between two substrates under one metal beat predicting none, though for electrons only narrowly without the gaps of over 5 eV, but those between two metals on one substrate didn't: they were 0.44 eV off against 0.38, though 70% of those measured at 0.2 eV or more had the right sign. The works were compared with those of 62 pairs, mostly from liquid drops on ceramics or glass and then raised by 28% (the median by which the solid metals' calculated surface energies exceed their liquids' measured surface tensions), and were 0.76 J/m² too high on average, most of all on nitrides, SiC and diamond, and their differences were worse than predicting none (1.04 against 0.54 J/m²). The dipole is unchecked. Where two metals' barriers were calculated to differ by 0.65 eV or more, the measured difference was typically a third of that, so a ranking of metals is the calculation's, and may not hold in real contacts. The 25 electron barriers that were calculated at 0.6 eV or less, with 1.5 eV or more for holes, were 0.5 eV too low on average. About a fifth of the library was added after this comparison: most of its magnets, ordered alloys and semimetals, every crystal of over 24 atoms, and those with Pr, Nd or a noble gas. Eleven electron barriers with those metals, seven of them Cr's, were then 0.77 eV off, or 0.43 without Cr on BN, which was 2.2 eV too low. Three more were stopped unfinished.", "properties": {"electron barrier": {"bar": "missed, with an error in a change of substrate of 0.63 eV, against a bar of 0.40 and 1.31 for predicting no change", "least_change_taken_as_resolved": "0.65 eV"}, "hole barrier": {"bar": "missed, with an error in a change of substrate of 0.80 eV, against a bar of 0.40 and 1.71 for predicting no change", "least_change_taken_as_resolved": "0.8 eV"}}, "failed": {"a barrier's change between two metals on one substrate": "an error of 0.44 eV, against a bar of 0.40 and 0.38 for predicting no change", "work of separation": "an error in a change of 1.04 J/m², against a bar of 0.45 and 0.54 for predicting no change"}}, "known_limit": "Against measurements of liquid metals on crystals with a gap, this method's works of separation did worse than predicting no change. They are those of ideal, clean faces, and can be many times the measured ones, above all on diamond, SiC and nitrides. Our DFT code often warns that a k-mesh, which is shifted off Γ, lacks the crystal's symmetry. For 107 bulk crystals with that warning, the HSE06 gaps were within 0.1 eV of VASP's. Its effect on the slabs is untested.", "warnings": ["Only those faces of Ir₃Si₄ that have small cells were tried, so it may have one of lower energy.", "Nothing tests how far the two crystals would react in time, or whether this interface could be grown. Other faces, endings or oxygen contents can give very different values."], "caution": "Some of these results are doubtful; see the notes after them.", "substrate": {"formula": "ZnSe", "space_group": "F-43m", "lattice_lengths_A": [5.645, 5.645, 5.645], "face": "(100)", "cells_in_the_ending": 2, "outer_planes_before_relaxing": "Zn, Se₂ at 1.4 Å, Zn₂ at 2.8 Å", "on_the_relaxed_bare_face": "each element's outermost atom lies at a depth of 0.0 Å for Zn and 0.1 Å for Se", "hse06_gap_eV": 2.34, "r2scan_rvv10_gap_without_spin_orbit_coupling_eV": 1.87, "spin_orbit_coupling_included": true, "bare_ionisation_energy_eV": 5.85, "bare_electron_affinity_eV": 3.51}, "film": {"formula": "Ir3Si4", "space_group": "Pnma", "lattice_lengths_A": [18.859, 3.691, 5.79], "face": "(100)", "cells_in_the_ending": 1, "outer_planes_before_relaxing": "Si, Ir at 0.3 Å, Ir at 1.5 Å, Si at 1.9 Å", "on_the_relaxed_bare_face": "each element's outermost atom lies at a depth of 0.0 Å for Si and 0.3 Å for Ir", "note": "The lattice lengths are the unstrained crystal's, and the bare levels the strained film's.", "bare_work_function_eV": 4.76}, "fit": "3 cells of Ir₃Si₄(100) on 4 of ZnSe(100), with [001] along [001], in 63.7 Å² and 140 atoms; the film is strained by +1.9% and −2.5% in the plane and +0.1% along its normal", "values": {"electron_barrier_eV": 0.95, "hole_barrier_eV": 1.39, "work_of_separation_J_per_m2": 1.26, "shortest_distance_across_A": 2.47, "interface_dipole_eV": 0.3}, "standard_errors": {}, "definitions": {"electron_barrier_eV": "The substrate's conduction edge less the Fermi level.", "hole_barrier_eV": "The Fermi level less the substrate's valence edge.", "work_of_separation_J_per_m2": "The energy to part the interface into two relaxed slabs, with the film still strained.", "shortest_distance_across_A": "The shortest distance between an atom of the substrate and one of the film.", "interface_dipole_eV": "How far joining raises the film's levels against the substrate's, from where a common vacuum level puts them."}, "search": ["the learned potential PET-MAD, with D3's dispersion, relaxed 96 placings of 6 pairs of endings, and has a work of separation of 1.41 J/m² for this one", "ZnSe(100) is made neutral by a partly filled outer plane, and ends, before relaxing and in 2 cells of its face, in Zn, Se₂ at 1.4 Å, Zn₂ at 2.8 Å", "Ir₃Si₄ ends, before relaxing and in one cell of its face, in Si, Ir at 0.3 Å, Ir at 1.5 Å, Si at 1.9 Å"], "other_endings": ["in the same DFT with ZnSe ending in Se, Zn₂ at 1.4 Å, Se₂ at 2.8 Å and Ir₃Si₄ ending in Si, Ir₂ at 1.0 Å, Si at 1.6 Å, Si at 2.6 Å, which ranks 0.07 J/m² behind: electron barrier 1.16 eV, hole barrier 1.18 eV, dipole −1.15 eV and work of separation 1.51 J/m², with a bare ionisation energy of 7.24 eV for ZnSe, a bare work function of 4.90 eV for Ir₃Si₄ and Si–Zn nearest across (its joined cell's furthest atom, of Zn, moved 1.27 Å; less sure, for a rearranged joined cell)", "in the same DFT with ZnSe ending in Se, Zn₂ at 1.4 Å, Se₂ at 2.8 Å, which ranks 0.19 J/m² behind: electron barrier 1.09 eV, hole barrier 1.25 eV, dipole −1.23 eV and work of separation 1.36 J/m², with a bare ionisation energy of 7.24 eV for ZnSe and Si–Se nearest across (its joined cell's furthest atom, of Zn, moved 0.87 Å)"], "bonding": "shortest distance across 2.47 Å (Si–Se, the film's atom first); contacts within 1.17 times their covalent radii and 0.7 Å of both atoms' shortest: Si–Se 3.1 per nm² at 2.47–2.54 Å, Ir–Zn 7.8 per nm² at 2.54–2.95 Å, Ir–Se 3.1 per nm² at 2.60–2.84 Å", "structure": {"cell_A": [[3.991, 3.991, 0.0], [-7.983, 7.983, 0.0], [0.0, 0.0, 50.4]], "symbols": "Zn Se Se Zn Zn Se Se Zn Zn Se Se Zn Zn Se Se Zn Zn Se Se Zn Zn Se Se Zn Zn Se Se Zn Zn Se Se Zn Zn Se Se Zn Zn Se Se Zn Zn Se Se Zn Zn Se Se Zn Zn Se Se Zn Zn Se Se Zn Si Si Ir Ir Si Si Ir Ir Si Si Si Ir Ir Si Si Si Ir Ir Si Si Ir Ir Si Si Si Ir Ir Si Si Si Ir Ir Si Si Ir Ir Si Si Si Ir Ir Si Si Si Ir Ir Si Si Ir Ir Si Si Si Ir Ir Si Si Si Ir Ir Si Si Ir Ir Si Si Si Ir Ir Si Si Si Ir Ir Si Si Ir Ir Si Si Si Ir Ir Si", "substrate_atoms": 56, "positions_from_the_learned_potential_A": [[1.99, 2.0, 6.58], [-0.25, 2.0, 6.71], [0.24, 5.99, 6.7], [-0.0, 7.98, 8.17], [-0.0, 3.99, 8.17], [1.99, 3.98, 9.6], [-2.0, 4.0, 9.6], [2.0, 2.0, 11.01], [2.0, 5.99, 11.01], [-0.0, 2.0, 12.42], [-0.0, 5.99, 12.42], [-3.99, 3.99, 13.83], [0.0, 3.99, 13.83], [2.0, 3.99, 15.24], [-2.0, 3.99, 15.24], [-2.0, 5.99, 16.66], [-2.0, 2.0, 16.66], [0.0, 2.0, 18.07], [0.0, 5.99, 18.07], [-0.01, 7.99, 19.46], [-0.0, 3.99, 19.44], [2.0, 3.94, 20.83], [-1.99, 3.98, 20.84], [-2.02, 6.0, 22.2], [2.0, 5.93, 22.19], [-0.1, 2.07, 23.66], [0.03, 5.96, 23.6], [-0.84, 4.09, 24.95], [-2.0, 5.99, 6.58], [-4.24, 5.99, 6.71], [-3.75, 9.98, 6.7], [3.99, 3.99, 8.17], [-4.0, 7.98, 8.17], [-2.0, 7.97, 9.6], [-5.99, 7.99, 9.6], [-2.0, 5.99, 11.01], [-2.0, 9.98, 11.01], [-3.99, 5.99, 12.42], [-3.99, 9.98, 12.42], [0.0, 0.0, 13.83], [-3.99, 7.98, 13.83], [-2.0, 7.98, 15.24], [-5.99, 7.98, 15.24], [2.0, 2.0, 16.66], [-5.99, 5.99, 16.66], [-3.99, 5.99, 18.07], [-3.99, 9.98, 18.07], [-7.95, 7.98, 19.47], [-4.0, 7.99, 19.48], [-2.01, 8.04, 20.91], [-5.97, 7.97, 20.96], [1.94, 2.02, 22.32], [-5.93, 5.99, 22.42], [-3.84, 5.85, 23.76], [-4.07, 10.1, 23.77], [-3.96, 7.97, 24.99], [-1.03, 4.3, 43.82], [2.36, 5.03, 42.88], [0.18, 5.52, 42.23], [-0.02, 2.65, 42.35], [-2.19, 3.14, 41.34], [1.16, 3.84, 40.52], [0.7, 6.03, 39.47], [-0.42, 2.25, 39.5], [-0.9, 4.43, 38.92], [2.29, 4.96, 37.91], [0.11, 2.79, 37.14], [-0.11, 5.24, 36.79], [-1.23, 1.46, 35.6], [-1.45, 3.9, 35.25], [0.36, 5.71, 34.49], [-0.45, 2.27, 33.49], [-0.92, 4.46, 32.9], [1.98, 4.66, 32.87], [-2.49, 2.85, 31.87], [0.84, 3.54, 31.08], [-1.33, 3.99, 30.07], [2.44, 5.13, 30.07], [0.26, 5.59, 29.47], [-0.3, 2.37, 28.39], [1.88, 4.55, 27.69], [-0.48, 4.88, 27.35], [-0.78, 1.75, 26.14], [0.89, 6.26, 25.86], [1.63, 1.64, 43.82], [-2.97, 10.35, 42.88], [2.84, 2.86, 42.23], [-5.34, 7.97, 42.35], [0.47, 0.48, 41.34], [-4.16, 9.16, 40.52], [3.36, 3.37, 39.47], [-5.74, 7.57, 39.5], [1.76, 1.77, 38.92], [-3.03, 10.28, 37.91], [-5.21, 8.11, 37.14], [2.55, 2.58, 36.79], [-6.55, 6.78, 35.6], [1.21, 1.24, 35.25], [3.02, 3.05, 34.49], [-5.77, 7.59, 33.49], [1.74, 1.8, 32.9], [-3.34, 9.98, 32.87], [0.17, 0.19, 31.87], [-4.51, 8.84, 31.09], [1.29, 1.35, 30.11], [-2.91, 10.45, 30.09], [2.87, 2.94, 29.49], [-5.59, 7.78, 28.56], [-3.49, 9.93, 27.78], [2.14, 2.17, 27.39], [-6.17, 7.34, 26.4], [-4.49, 11.4, 25.89], [-3.69, 6.96, 43.82], [-0.3, 7.69, 42.88], [-2.48, 8.18, 42.23], [-2.68, 5.31, 42.35], [-4.85, 5.8, 41.34], [-1.5, 6.5, 40.52], [-1.96, 8.69, 39.47], [-3.08, 4.91, 39.5], [-3.56, 7.09, 38.92], [-0.37, 7.62, 37.91], [-2.55, 5.45, 37.14], [-2.77, 7.9, 36.79], [-3.89, 4.12, 35.6], [-4.11, 6.56, 35.25], [-2.3, 8.37, 34.49], [-3.11, 4.93, 33.49], [-3.58, 7.12, 32.9], [-0.68, 7.32, 32.87], [-5.16, 5.52, 31.87], [-1.8, 6.17, 31.07], [-4.0, 6.65, 30.09], [-0.2, 7.78, 30.06], [-2.39, 8.26, 29.51], [-2.91, 5.06, 28.43], [-0.73, 7.24, 27.7], [-3.13, 7.57, 27.38], [-3.42, 4.6, 26.21], [-1.7, 9.06, 26.19]], "relaxed_positions_A": [[1.99, 2.0, 6.58], [-0.25, 2.0, 6.71], [0.24, 5.99, 6.7], [-0.0, 7.98, 8.17], [-0.0, 3.99, 8.17], [1.99, 3.98, 9.6], [-2.0, 4.0, 9.6], [2.0, 2.0, 11.01], [2.0, 5.99, 11.01], [0.0, 2.0, 12.42], [0.0, 5.99, 12.42], [-3.99, 3.99, 13.83], [0.0, 3.99, 13.83], [2.0, 3.99, 15.24], [-2.0, 3.99, 15.24], [-2.0, 5.99, 16.66], [-2.0, 2.0, 16.66], [0.0, 2.0, 18.07], [0.0, 5.99, 18.07], [-0.01, 7.99, 19.47], [-0.01, 3.99, 19.45], [1.99, 3.96, 20.83], [-2.0, 3.99, 20.84], [-2.04, 6.02, 22.19], [2.0, 5.94, 22.22], [-0.1, 2.07, 23.67], [0.02, 5.98, 23.6], [-0.81, 4.09, 24.98], [-2.0, 5.99, 6.58], [-4.24, 5.99, 6.71], [-3.75, 9.98, 6.7], [3.99, 3.99, 8.17], [-4.0, 7.98, 8.17], [-2.0, 7.97, 9.6], [-5.99, 7.99, 9.6], [-2.0, 5.99, 11.01], [-2.0, 9.98, 11.01], [-3.99, 5.99, 12.42], [-3.99, 9.98, 12.42], [0.0, 0.0, 13.83], [-3.99, 7.98, 13.83], [-2.0, 7.98, 15.24], [-5.99, 7.98, 15.24], [2.0, 2.0, 16.66], [-5.99, 5.99, 16.66], [-3.99, 5.99, 18.07], [-3.99, 9.98, 18.07], [-7.95, 7.98, 19.48], [-4.02, 7.99, 19.49], [-2.02, 8.05, 20.89], [-5.99, 7.98, 20.95], [1.93, 2.04, 22.33], [-5.96, 6.0, 22.41], [-3.88, 5.82, 23.74], [-4.09, 10.04, 23.76], [-3.92, 7.89, 25.01], [-1.01, 4.31, 43.86], [2.38, 5.04, 42.93], [0.21, 5.53, 42.28], [0.01, 2.66, 42.39], [-2.17, 3.15, 41.39], [1.19, 3.85, 40.56], [0.73, 6.04, 39.51], [-0.4, 2.26, 39.54], [-0.87, 4.44, 38.96], [2.32, 4.97, 37.95], [0.13, 2.8, 37.18], [-0.08, 5.25, 36.84], [-1.2, 1.47, 35.64], [-1.43, 3.91, 35.3], [0.39, 5.72, 34.53], [-0.42, 2.28, 33.53], [-0.9, 4.47, 32.95], [2.01, 4.67, 32.91], [-2.47, 2.87, 31.92], [0.87, 3.55, 31.11], [-1.31, 3.99, 30.11], [2.45, 5.12, 30.08], [0.27, 5.58, 29.48], [-0.3, 2.36, 28.39], [1.88, 4.53, 27.71], [-0.48, 4.88, 27.37], [-0.78, 1.7, 26.15], [0.88, 6.25, 25.9], [1.65, 1.65, 43.86], [-2.94, 10.36, 42.93], [2.87, 2.87, 42.28], [-5.31, 7.98, 42.39], [0.5, 0.49, 41.39], [-4.13, 9.17, 40.56], [3.39, 3.38, 39.51], [-5.72, 7.58, 39.54], [1.79, 1.78, 38.96], [-3.01, 10.3, 37.95], [-5.19, 8.13, 37.18], [2.58, 2.59, 36.84], [-6.53, 6.79, 35.64], [1.24, 1.25, 35.3], [3.05, 3.06, 34.53], [-5.74, 7.6, 33.53], [1.76, 1.81, 32.95], [-3.31, 9.99, 32.91], [0.19, 0.2, 31.92], [-4.47, 8.85, 31.11], [1.31, 1.36, 30.14], [-2.89, 10.44, 30.09], [2.89, 2.93, 29.5], [-5.56, 7.77, 28.59], [-3.49, 9.92, 27.79], [2.14, 2.13, 27.42], [-6.19, 7.36, 26.42], [-4.52, 11.34, 25.89], [-3.67, 6.97, 43.86], [-0.28, 7.7, 42.93], [-2.45, 8.19, 42.28], [-2.65, 5.32, 42.39], [-4.83, 5.81, 41.39], [-1.47, 6.51, 40.56], [-1.93, 8.7, 39.51], [-3.06, 4.92, 39.54], [-3.54, 7.11, 38.96], [-0.34, 7.63, 37.95], [-2.53, 5.46, 37.18], [-2.74, 7.91, 36.84], [-3.87, 4.13, 35.64], [-4.09, 6.57, 35.3], [-2.27, 8.39, 34.53], [-3.08, 4.94, 33.53], [-3.56, 7.13, 32.95], [-0.65, 7.33, 32.91], [-5.13, 5.53, 31.92], [-1.77, 6.18, 31.1], [-3.97, 6.66, 30.12], [-0.19, 7.77, 30.08], [-2.37, 8.25, 29.52], [-2.88, 5.05, 28.47], [-0.72, 7.24, 27.72], [-3.12, 7.57, 27.4], [-3.41, 4.6, 26.26], [-1.7, 9.06, 26.19]], "largest_force_eV_per_A": 0.019}, "notes_on_the_results": {"warnings": ["ZnSe's bare levels, and so the dipole, are those of its partly filled plane, and may be far from a real surface's. So may the line-up, where the crystals hardly bond.", "Alone, the slab of ZnSe has rearranged, moving an atom of Zn by 1.2 Å. Its bare levels are that slab's, and the work is measured against it."]}, "run_times": ["structure search with the learned potential PET-MAD and D3 (140 atoms): 434 s on 16 vCPUs (AMD EPYC).", "r²SCAN+rVV10 potentials and edges of a bulk crystal in our DFT code (2 atoms): 5 s on 16 vCPUs (Intel Xeon).", "HSE06 band edges of a bulk crystal in our DFT code (2 atoms): 6 s on 16 vCPUs (AMD EPYC).", "r²SCAN+rVV10 relaxation of a slab in our DFT code, 7 runs (56 to 140 atoms): 45 to 1,108 s each on 16 vCPUs (Intel Xeon).", "r²SCAN+rVV10 single point of a slab in our DFT code, 3 runs (140 atoms): 246 to 314 s each on 60 vCPUs (AMD EPYC, Intel Xeon).", "r²SCAN+rVV10 single point of a slab in our DFT code, 4 runs (56 to 84 atoms): 146 to 222 s each on 16 vCPUs (Intel Xeon)."]}